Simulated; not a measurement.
{"formula": "CaMo6Se4S4", "space_group": "P1", "property": "plasma frequency and Fermi velocity", "method": {"name": "r²SCAN", "program": "The DFT code and BoltzTraP2 26.3.1", "known_error": "In our tests on 28 metals, its plasma frequencies missed the measured ones by 13% in the median and were mostly too high, most of all in the magnets Fe and FeSn, at 1.7 and 2.6 times the measured."}, "notes": ["BoltzTraP2 interpolated the bands from 2701 irreducible k-points. The sums over the Fermi surface are at 300 K, without spin–orbit coupling. The plasma frequency is Drude's, unscreened. All electrons are taken to have one mean free path λ, which isn't calculated. Correlations that make electrons heavier are left out."], "caution": "Some of these results are doubtful; see the notes after them.", "structure": {"cell": {"a": 6.731, "b": 6.695, "c": 6.679, "alpha": 90.26, "beta": 89.74, "gamma": 91.67}, "sites": [["Ca", "1a", 0, 0, 0], ["Mo", "1a", 0.2127, 0.4179, 0.5752], ["Mo", "1a", 0.4005, 0.5562, 0.2602], ["Mo", "1a", 0.4217, 0.7706, 0.5978], ["Mo", "1a", 0.5308, 0.2359, 0.4354], ["Mo", "1a", 0.5535, 0.4489, 0.7747], ["Mo", "1a", 0.7495, 0.5875, 0.4619], ["Se", "1a", 0.2246, 0.6245, 0.8996], ["Se", "1a", 0.6151, 0.8828, 0.2665], ["Se", "1a", 0.7313, 0.3835, 0.1365], ["Se", "1a", 0.8514, 0.2546, 0.6384], ["S", "1a", 0.113, 0.7282, 0.4046], ["S", "1a", 0.2199, 0.2338, 0.2663], ["S", "1a", 0.3523, 0.1305, 0.7479], ["S", "1a", 0.732, 0.7733, 0.7676]], "relaxed_in": "r²SCAN", "starting_structure": "a guess, made by putting other elements into another crystal's structure, and relaxing or resizing it with learned potentials"}, "values": {"plasma_frequency_eV": 0.69, "rms_fermi_velocity_1e5_m_per_s": 1.34, "resistivity_times_mean_free_path_1e-16_ohm_m2": 153, "lowest_plasma_frequency_eV": 0.56, "highest_plasma_frequency_eV": 0.83, "resistivity_times_mean_free_path_along_best_axis_1e-16_ohm_m2": 109, "resistivity_times_mean_free_path_along_worst_axis_1e-16_ohm_m2": 221}, "ground_state": {"method": "r²SCAN", "program": "dft", "energy_above_hull_meV_per_atom": 0, "magnetic_order": "none"}, "notes_on_the_results": {"notes": ["The plasma frequency is 0.83 eV at 18° from c, 0.64 at 16° from a and 0.56 at 9° from b, with a root mean square of 0.69. On their own k-mesh, these sums have 0.20 states per eV and atom at the Fermi level.", "The resistivity times λ is 109 × 10⁻¹⁶ Ω m² at 14° from the normal to the ab plane, 171 at 11° from the normal to the bc plane and 221 at 10° from b, with a harmonic mean of 153.", "In this method it has few carriers, whose number rests on a slight overlap of the bands, so these figures are only rough."]}, "run_times": {"this_property": ["r²SCAN single point with band energies, 8 runs (15 atoms, 144 k-points): from 38 s (bands at 126 k-points) to 2.1 min (bands at 1,350 k-points) on 16 vCPUs (AMD EPYC), summing to 9.9 min.", "BoltzTraP2, band interpolation and Boltzmann transport, 4 runs (15 atoms, 4 bands): from 2 s (126 irreducible k-points) to 37 s (2,701 irreducible k-points) on 4 vCPUs (AMD EPYC), summing to 47 s.", "Together these used 2.7 vCPU-hours."]}}